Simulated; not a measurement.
{"formula": "CuSc2(P2O7)2", "space_group": "P2_1/c", "property": "magnetic ground state among collinear orders", "method": {"name": "r²SCAN", "program": "dft", "known_error": "On insulators without a U in our tests, it told rightly whether a magnet has a net moment or is an antiferromagnet in 124 of 135, missed measured ordered moments by 0.4 μB on average, and gave an order to 9 of 22 that really have none. Its competing phases and elements may have used any of our builds. Put on one zero, their energies agreed within 0.13 meV per atom in nine of ten, but about one magnetic run in fifty ended in another state."}, "notes": ["The moments are spins alone, and a site's is that within a sphere whose radius is about 0.4 of its atom's shortest bond.", "A label such as O2 counts that element's sites, in the structure's order."], "caution": "Some of these results are doubtful; see the notes after them.", "values": {"magnetic_order": "ferromagnetic", "kind_of_order_is_decided_in_this_method": false, "net_moment_μB_per_formula_unit": 1.0, "magnetisation_T": 0.04, "site_moments_μB": {"Cu": 0.7, "O2": 0.06, "O4": 0.06}, "list_of_orders": [{"order": "spins opposed in none of the Cu–Cu pairs at 5.39 Å, all at 6.74 Å and none at 8.98 Å", "energy_meV_per_magnetic_atom": -0.2}, {"order": "spins opposed in none of the Cu–Cu pairs at 5.39 Å, all at 6.74 Å and half at 8.98 Å", "energy_meV_per_magnetic_atom": -0.2}, {"order": "spins opposed in all of the Cu–Cu pairs at 5.39 Å, none at 6.74 Å and half at 8.98 Å", "energy_meV_per_magnetic_atom": -0.2}, {"order": "spins opposed in none of the Cu–Cu pairs at 5.39 Å, all at 6.74 Å and all at 8.98 Å", "energy_meV_per_magnetic_atom": -0.2}, {"order": "parallel spins", "energy_meV_per_magnetic_atom": 0}]}, "structure": {"cell": {"a": 6.743, "b": 5.387, "c": 17.124, "beta": 110.89}, "sites": [["Cu", "2a", 0, 0, 0], ["Sc", "4e", 0.2162, 0.2551, 0.8804], ["P", "4e", 0.1164, 0.2456, 0.1664], ["P", "4e", 0.444, 0.239, 0.5943], ["O", "4e", 0.006, 0.5336, 0.8798], ["O", "4e", 0.0323, 0.0031, 0.1162], ["O", "4e", 0.129, 0.2157, 0.255], ["O", "4e", 0.2508, 0.2036, 0.0137], ["O", "4e", 0.3552, 0.2329, 0.6694], ["O", "4e", 0.3933, 0.5581, 0.3859], ["O", "4e", 0.4713, 0.0166, 0.4106]], "relaxed_in": "r²SCAN", "starting_structure": "a guess, made by putting other elements into another crystal's structure, and relaxing or resizing it with learned potentials"}, "ground_state": {"method": "r²SCAN", "program": "dft", "energy_above_hull_meV_per_atom": 0}, "notes_on_the_results": {"notes": ["By their coarse meshes of k-points, the list's energies can be several meV off.", "The lowest orders that were compared lie within 1 meV per magnetic atom of each other, so in this method the crystal would order only below about 10 K, if at all, unless other pairs of spins couple more strongly.", "The magnetic order is undecided, since the lowest states are too close to rank with confidence. One of them has opposed spins and no net moment, and the values are for another.", "No state is clearly lower than this one, of those found from nine collinear starts. The list's distances and energies, per Cu, are from rougher runs with fewer k-points, on the structure relaxed from parallel spins. With the full k-points, and relaxed only where that promised a gain, the best other state lies 0.2 meV per Cu lower. That is so slight that parallel spins are shown by convention. The gap depends on the order: in r²SCAN and on the same k-points, another state, with opposed spins and no net moment, has a gap that is 0.09 eV wider. The list leaves out further states, from 0.0 up.", "Without a U, the gap in r²SCAN of a compound with moments on an open d shell can be several times too narrow."]}}